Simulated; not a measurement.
{"film": "amorphous In–Ga–Zn oxide (In:Ga:Zn = 10:1:1)", "defect": "two H in an oxygen vacancy", "series": "Pairs of H in oxygen vacancies in amorphous In–Ga–Zn oxide (In:Ga:Zn = 10:1:1), from site to site", "method": "Plane-wave PAW DFT in our DFT code, at the one k-point (¼, ¼, ¼) and at the film's own fixed lattice. r²SCAN found the structures, with the middle of a smooth cutoff at 330 eV in the searches and then at 540 eV. HSE06, DD-PBE0 and HISS are single points at those structures, at 510 eV. DD-PBE0 has 1/ε∞ = 0.25 of exact exchange, by the film's calculated ε∞, and HISS is a double range-separated hybrid. An even number of electrons was relaxed without spin, and then tested for a lower magnetic state in r²SCAN, but in the hybrids only at saddles with a narrow gap. \"HSE06, relaxed\" is no single point, but has each structure converged again in HSE06. At each charge DFT relaxed starting structures about the site, and for a full shell that stayed there a learned potential proposed more. The lowest form at the site was taken, which needn't be the lowest in the cell. Where hops were searched, it then settled, step by step, into any lower minimum that it reaches with its electrons kept, either over less than 0.2 eV or, if that minimum is no hop away, by a way no higher than its lowest hop. Values are for the settled form unless they say otherwise. At charge 0 only forms with both H on metals were searched, and others may lie lower. At +2, which was searched less widely, the pair is H₂, or one H on metal with a hydroxyl near it. A hop moves an O or H by over 1.5 Å to another site, or changes what an H is bonded to. It keeps any trapped electrons at every minimum and saddle on its way, and in r²SCAN has a barrier back of at least 0.15 eV. Its barrier is r²SCAN's highest saddle over the start, with no zero-point energy or correction for images. Where it has several, those within 0.1 eV of that one were tested too, and some lower ones, as where its prefactor is large. Its rate adds the waiting time over any of them that lengthens the wait by a quarter or more in some method. An untested one may still be the slowest. A rate is along that one way, and counts no time in any minimum but the start. A hop's end may fall further. A single hop may be undone, so these aren't the activation energies of diffusion. Climbing-image nudged elastic bands (NEBs) ran towards the likeliest neighbouring minima. A saddle was sought at each hump, and any that converged was relaxed down both sides, until saddles, or NEBs with no hump, joined the two ends, or a few rounds had run. The lowest hops found are given, with each sort of end in turn. Rates are from harmonic transition-state theory with quantum modes and no thermal expansion, times Skodje and Truhlar's tunnelling factor for a parabolic barrier. A prefactor is one saddle's rate divided by exp(−barrier/kT), so it includes the zero-point energy, which the barrier leaves out. Every method's rate has r²SCAN's prefactor, in which any other mode within 15 cm⁻¹ of zero counts as 15. The modes are the whole cell's, at the lower cutoff. Structures and charges are r²SCAN's. In, Ga and Zn count as bonded to O within 2.65, 2.35 and 2.5 Å, and to H within 2.45, 2.2 and 2.25. A bond to O is broken or made if it passes that by 0.15 Å on both sides. Coordinates are in Å from the O, the vacant site, the H or the middle of two H.", "film's_making": "The film is modelled by 7 cubic, periodic and stoichiometric cells of 177 atoms, with no surface and no hydrogen of their own. A learned potential cooled each from a melt, at 30 K/ps from 1,900 to 700 K, at no pressure. Most compositions were cooled more slowly, but those like this one then tend to crystallise. 1 more of this film's cells was dropped for beginning to crystallise. r²SCAN relaxed the cells to zero pressure, though a cube keeps a shear stress of about 1 GPa, and aged them: it put a vacancy (neutral, and +2) or a proton at each O, or a hydride beside each metal atom, relaxed, undid that and relaxed again, and kept any form that was over 0.04 eV lower with no O–O or metal–metal bond. A wider search can still find lower ones. A sputtered or ALD film isn't made so, and its structure may differ.", "known_errors": "At 34 sites r²SCAN's search was repeated with twice the effort and another seed. Of their 50 lowest barriers, 37 stayed within 0.05 eV. The rest moved by a median of 24%, and three several-fold, mostly as the defect began in another form. At the full cutoff and with opposite finite differences, 12 hops' r²SCAN prefactors moved by 0.08 of a decade (root mean square; 20%), but the harmonic approximation itself wasn't tested. Converged again in cells eight times as large, in r²SCAN at the lower cutoff, 61 barriers moved by 0.10 eV (root mean square; 12% of their mean), and most where the defect rearranges the film widely. Nine more had saddles whose filled level lay over r²SCAN's conduction edge or within 0.3 eV of it, and at least four of those ionised. Even with their electrons kept at the defect, the nine fell by 25% on average (17% in HSE06 at those structures), and two by over 75%. At the same structures, 31 r²SCAN barriers differed in VASP by 0.05 eV (root mean square; 6%). Against the RPA at the same structures, 36 barriers of defects with H were on average 12% lower in r²SCAN, and 7 to 8% in HSE06 and DD-PBE0, while HISS's scattered by 12%. For 24 of bare vacancies, the root mean square difference was 5% in HSE06 and DD-PBE0, 10% in r²SCAN and 14% in HISS.", "lab_check": "We found no measured barrier or rate that is known to be this defect's, so these values are unchecked. Models of films' anneals and transistors' drift that were built on like calculations have missed their tests against measurements.", "cell": {"atoms": "In60 Ga6 Zn6 O105", "side_Å": 13.34, "film's_density_g/cm³": 6.57}, "site": "cell 1, site 141 (In4), an O that was chosen at random, apart from its cell's others", "charges": [{"charge": "0", "start": {"vacant_O_site_in_the_perfect_film": {"its_metals_(and_how_many_O_each_has)": "In at 2.15 Å (5 O), In at 2.15 Å (5 O), In at 2.21 Å (6 O), In at 2.21 Å (6 O)", "Bader_charge_e": -1.3, "electron's_potential_energy_over_the_mean_at_O_eV": -0.6}, "hydrogen_is": "two H on metals", "hydrogen": [{"nearest_O_Å": 2.634, "its_metals": "In at 2.00 Å (5 O), In at 2.13 Å (5 O), In at 2.16 Å (4 O)", "other_H_Å": 2.477, "Bader_charge_e": -0.53}, {"nearest_O_Å": 2.614, "its_metals": "In at 1.81 Å (5 O), In at 1.88 Å (4 O)", "other_H_Å": 2.477, "Bader_charge_e": -0.44}]}, "search": "31 relaxations at neighbouring places, 15 NEBs and 22 saddles", "ionising": "It can give electrons to the conduction band, as it becomes H₂. In r²SCAN the lowest such way found has its top 1.39 eV over the start. That is only an upper bound, and has no rate, since the band lies well over its true edge at this k-point.", "hops": [{"hop": "from two H on metals to one H on metal and a hydroxyl", "saddles_on_the_way": 1, "H_moves_Å": [0.18, 1.62], "film's_change": {"furthest_move": "In by 0.34 Å"}, "saddle": {"its_unstable_mode_moves_most": "H", "hydrogen": [{"nearest_O_Å": 2.613, "its_metals": "In at 1.98 Å (5 O), In at 2.13 Å (5 O), In at 2.16 Å (4 O)", "other_H_Å": 3.09, "Bader_charge_e": -0.53}, {"nearest_O_Å": 1.502, "its_metals": "In at 1.96 Å (5 O), In at 2.16 Å (4 O)", "other_H_Å": 3.09, "Bader_charge_e": -0.11}], "atoms_within_3.5_Å_of_the_moving_H_xyz": "H 0.00 0.00 0.00; O 0.24 0.51 -1.39; In 0.69 1.05 1.51; In -0.98 -1.60 1.08; O -1.21 2.06 0.63; In 0.37 -1.52 -2.08; O 2.63 -0.01 0.80; O -0.29 -2.72 -0.47; In 2.47 0.85 -1.09; O 1.53 2.49 -0.06; O -2.77 -0.99 -0.06; In -0.23 2.80 -1.20; H -1.42 -0.28 2.73; In -2.91 1.15 -0.34; O 0.47 -2.34 2.50; O 2.49 -1.02 -2.19", "imaginary_wavenumber_cm⁻¹": 1200}, "end": {"hydrogen_is": "one H on metal and a hydroxyl", "hydrogen": [{"nearest_O_Å": 2.534, "its_metals": "In at 1.91 Å (5 O), In at 2.06 Å (5 O), In at 2.22 Å (4 O)", "other_H_Å": 3.885, "Bader_charge_e": -0.52}, {"nearest_O_Å": 0.976, "next_O_Å": 2.33, "between_those_O_Å": 2.99, "nearest_O's_metals": "In at 2.22 Å (6 O), In at 2.45 Å (6 O), In at 2.45 Å (6 O)", "other_H_Å": 3.885, "Bader_charge_e": 0.5}], "trapped_electrons": {"of_the_highest_filled_level": "In with 5 O has 17% (and gains 0.60 e), In with 4 O has 12% (and gains 0.43 e)", "closest_of_those_metals": "In–In at 2.96 Å, against 3.42 in the perfect film"}}, "end_over_the_start_eV": {"r²SCAN": -0.23, "HSE06": -0.35, "DD-PBE0": -0.34, "HISS": -0.2, "HSE06, relaxed": -0.36}, "barrier_eV": {"r²SCAN": 0.73, "HSE06": 0.76, "DD-PBE0": 0.77, "HISS": 0.97, "HSE06, relaxed": 0.76}, "barrier's_range_across_methods": {"eV": 0.24, "percent_of_their_mean": 31}, "zero-point_change_eV": -0.08, "rates": {"100 °C": {"prefactor_THz": 380.0, "log10_of_the_rate_per_second": {"HSE06": 4.3, "DD-PBE0": 4.1, "HISS": 1.4, "HSE06, relaxed": 4.4}, "range_in_decades": 3.0, "H's_rate_over_D's": 3.7}, "250 °C": {"prefactor_THz": 130.0, "log10_of_the_rate_per_second": {"HSE06": 6.8, "DD-PBE0": 6.7, "HISS": 4.7, "HSE06, relaxed": 6.8}, "range_in_decades": 2.1, "H's_rate_over_D's": 2.2}, "400 °C": {"prefactor_THz": 85.0, "log10_of_the_rate_per_second": {"HSE06": 8.2, "DD-PBE0": 8.1, "HISS": 6.6, "HSE06, relaxed": 8.3}, "range_in_decades": 1.6, "H's_rate_over_D's": 1.8}}, "notes": ["At the saddle, in r²SCAN, the highest filled level lies over the conduction edge or within 0.3 eV of it, so in a larger cell the band may take its electrons.", "At the end, in r²SCAN and HSE06, the highest filled level lies over the conduction edge or within 0.3 eV of it, so in a larger cell the band may take its electrons."]}, {"hop": "from two H on metals to H₂", "saddles_on_the_way": 1, "H_moves_Å": [2.43, 2.89], "film's_change": {"furthest_move": "O by 0.91 Å", "move_over_0.5_Å": "1 O", "bonds_broken": "2 In–O", "bonds_made": "1 In–O"}, "saddle": {"its_unstable_mode_moves_most": "H", "hydrogen": [{"nearest_O_Å": 2.275, "its_metals": "In at 1.96 Å (5 O), In at 2.10 Å (5 O)", "other_H_Å": 0.914, "Bader_charge_e": -0.29}, {"nearest_O_Å": 2.705, "its_metals": "In at 2.09 Å (4 O), In at 2.10 Å (5 O)", "other_H_Å": 0.914, "Bader_charge_e": -0.08}], "atoms_within_3.5_Å_of_the_moving_H_xyz": "H 0.00 0.00 0.00; H -0.24 0.22 0.85; In -0.12 -1.66 -1.26; In 1.40 0.98 -1.22; In 0.84 -1.12 2.05; In -1.98 0.96 1.38; O 1.31 -2.36 0.23; O -0.38 2.10 -1.78; O -2.92 0.86 -0.59; O -0.81 0.12 3.05; O -0.99 2.84 1.01; O 2.16 2.31 0.32; O 2.76 -0.50 1.54; O -1.95 -1.02 -2.39; O -1.67 -2.92 -0.44; In -3.14 -1.36 -0.64; O -3.02 -0.97 1.47", "imaginary_wavenumber_cm⁻¹": 423}, "end": {"hydrogen_is": "H₂", "hydrogen": [{"nearest_O_Å": 1.757, "its_metals": "In at 2.33 Å (5 O)", "other_H_Å": 0.771, "Bader_charge_e": 0.15}, {"nearest_O_Å": 2.382, "its_metals": "In at 2.24 Å (5 O), In at 2.28 Å (5 O)", "other_H_Å": 0.771, "Bader_charge_e": -0.24}], "trapped_electrons": {"of_the_highest_filled_level": "In with 4 O has 20% (and gains 0.70 e), In with 5 O has 10% (and gains 0.34 e)", "closest_of_those_metals": "In–In at 2.98 Å, against 3.42 in the perfect film"}}, "end_over_the_start_eV": {"r²SCAN": 0.71, "HSE06": 0.69, "DD-PBE0": 0.7, "HISS": 0.85, "HSE06, relaxed": 0.67}, "barrier_eV": {"r²SCAN": 1.42, "HSE06": 1.46, "DD-PBE0": 1.48, "HISS": 1.67, "HSE06, relaxed": 1.45}, "barrier's_range_across_methods": {"eV": 0.25, "percent_of_their_mean": 17}, "zero-point_change_eV": -0.06, "rates": {"100 °C": {"prefactor_THz": 320.0, "log10_of_the_rate_per_second": {"HSE06": -5.2, "DD-PBE0": -5.5, "HISS": -8.0, "HSE06, relaxed": -5.1}, "range_in_decades": 2.9, "H's_rate_over_D's": 1.4}, "250 °C": {"prefactor_THz": 270.0, "log10_of_the_rate_per_second": {"HSE06": 0.3, "DD-PBE0": 0.2, "HISS": -1.7, "HSE06, relaxed": 0.4}, "range_in_decades": 2.1, "H's_rate_over_D's": 1.3}, "400 °C": {"prefactor_THz": 260.0, "log10_of_the_rate_per_second": {"HSE06": 3.5, "DD-PBE0": 3.3, "HISS": 1.9, "HSE06, relaxed": 3.5}, "range_in_decades": 1.6, "H's_rate_over_D's": 1.3}}, "notes": ["At the saddle, in r²SCAN, the highest filled level lies over the conduction edge or within 0.3 eV of it, so in a larger cell the band may take its electrons.", "At the end, in r²SCAN, the highest filled level lies over the conduction edge or within 0.3 eV of it, so in a larger cell the band may take its electrons."]}, {"hop": "H moves among the metals", "saddles_on_the_way": 1, "H_moves_Å": [0.67, 4.34], "film's_change": {"furthest_move": "O by 1.15 Å", "move_over_0.5_Å": "1 O", "bonds_broken": "1 In–O"}, "saddle": {"its_unstable_mode_moves_most": "H", "hydrogen": [{"nearest_O_Å": 2.687, "its_metals": "In at 1.93 Å (4 O), In at 2.32 Å (5 O), In at 2.35 Å (5 O)", "other_H_Å": 4.552, "Bader_charge_e": -0.51}, {"nearest_O_Å": 2.342, "its_metals": "In at 2.25 Å (5 O), In at 2.33 Å (6 O), In at 2.37 Å (6 O)", "other_H_Å": 4.552, "Bader_charge_e": -0.45}], "atoms_within_3.5_Å_of_the_moving_H_xyz": "H 0.00 0.00 0.00; In -1.35 1.22 -1.32; In -1.22 0.82 1.81; O 2.24 0.62 0.29; In 1.85 -1.47 0.28; O -2.39 0.01 0.08; O -0.05 -2.34 -0.68; O -0.59 2.38 0.39; Ga 0.42 -1.44 -2.27; O -1.18 -1.32 2.20; O -0.13 0.28 -2.82; In -1.98 -2.08 0.23; In 1.50 2.50 1.00; O 2.19 -1.42 -1.84; O 0.54 1.69 2.84", "imaginary_wavenumber_cm⁻¹": 407}, "end": {"hydrogen_is": "two H on metals", "hydrogen": [{"nearest_O_Å": 2.678, "its_metals": "In at 1.92 Å (4 O), In at 2.22 Å (5 O), In at 2.40 Å (5 O)", "other_H_Å": 5.415, "Bader_charge_e": -0.5}, {"nearest_O_Å": 2.274, "its_metals": "Ga at 1.72 Å (4 O), In at 1.92 Å (5 O)", "other_H_Å": 5.415, "Bader_charge_e": -0.43}]}, "end_over_the_start_eV": {"r²SCAN": 1.06, "HSE06": 1.07, "DD-PBE0": 1.08, "HISS": 1.21, "HSE06, relaxed": 1.05}, "barrier_eV": {"r²SCAN": 1.51, "HSE06": 1.56, "DD-PBE0": 1.56, "HISS": 1.78, "HSE06, relaxed": 1.53}, "barrier's_range_across_methods": {"eV": 0.27, "percent_of_their_mean": 17}, "zero-point_change_eV": -0.11, "rates": {"100 °C": {"prefactor_THz": 5800.0, "log10_of_the_rate_per_second": {"HSE06": -5.3, "DD-PBE0": -5.4, "HISS": -8.3, "HSE06, relaxed": -4.9}, "range_in_decades": 3.4, "H's_rate_over_D's": 2.4}, "250 °C": {"prefactor_THz": 3000.0, "log10_of_the_rate_per_second": {"HSE06": 0.5, "DD-PBE0": 0.4, "HISS": -1.7, "HSE06, relaxed": 0.7}, "range_in_decades": 2.4, "H's_rate_over_D's": 1.8}, "400 °C": {"prefactor_THz": 2300.0, "log10_of_the_rate_per_second": {"HSE06": 3.7, "DD-PBE0": 3.6, "HISS": 2.0, "HSE06, relaxed": 3.9}, "range_in_decades": 1.9, "H's_rate_over_D's": 1.6}}, "notes": ["At the saddle, in r²SCAN, the highest filled level lies over the conduction edge or within 0.3 eV of it, so in a larger cell the band may take its electrons.", "Its prefactor is unusually large, as the modes are much softer at the saddle. The harmonic rate may be too high."]}]}], "note_on_the_runs": "A run of rough relaxations has up to four, with the time of all and the steps of the longest.", "run_times": ["rough r²SCAN relaxations of a search, in our DFT code, 8 runs (178 atoms): 397 to 960 s each on 8 vCPUs (AMD EPYC).", "rough r²SCAN bands, with their saddles and descents, in our DFT code, 15 runs (178 atoms): 604 to 4,754 s each on 8 vCPUs (AMD EPYC, Intel Xeon).", "r²SCAN saddle search and single point, in our DFT code, 4 runs (178 atoms): 310 to 1,050 s each on 8 vCPUs (AMD EPYC).", "single points in HSE06, DD-PBE0, HISS, with the search for lower states, in our DFT code, 6 runs (178 atoms): 39 to 104 s each on one H200.", "HSE06 saddle search and single point, in our DFT code, 3 runs (178 atoms): 31 to 39 s each on one H200.", "r²SCAN relaxation and single point, in our DFT code, 3 runs (178 atoms): 248 to 363 s each on 8 vCPUs (AMD EPYC).", "HSE06 relaxation and single point, in our DFT code, 3 runs (178 atoms): 22 to 29 s each on one H200.", "the whole cell's rough r²SCAN force constants, by finite differences, in our DFT code, 4 runs (178 atoms): 182 to 241 s each on one H200."]}